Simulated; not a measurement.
{"property": "nucleation of a metal on a surface: a small cluster, flat against heaped", "metal": "Co", "atoms": 3, "substrate": "hydroxylated monoclinic HfO₂(-111), with 2.3 terminal OH and 2.3 bridging OH per nm²", "series": ["Co clusters on hydroxylated monoclinic HfO₂(-111), with 2.3 terminal OH and 2.3 bridging OH per nm², by the number of atoms", "Clusters of 3 atoms on hydroxylated monoclinic HfO₂(-111), with 2.3 terminal OH and 2.3 bridging OH per nm², by the metal", "Clusters of 3 Co atoms, by the substrate"], "slab": "The slab was cut from the bulk crystal, with 3 trilayers, of which the lowest is held. Water was split on it, at places that were sought with the learned potential PET-MAD and ranked in r²SCAN+rVV10. Its back has the same ending, which is held too. Its cell has 126 atoms. A terminal OH can lean over to bridge two Hf at almost no change of energy, so an adsorbate can move it. On the like face of ZrO₂ every OH is bridging.", "method": "Plane-wave PAW DFT, with a dipole correction, a 2×2 k-mesh and 0.03 eV of Gaussian smearing, from which the energies are extrapolated to none. r²SCAN+rVV10 (cutoff 570 eV) chose the structures. PBEsol (510 eV) and rev-vdW-DF2 (510 eV) relaxed those again wherever they give a value, with no wider search. All are on r²SCAN+rVV10's lattice. In the DFT code each final energy had a search for lower electronic states with collinear spins, which doesn't try every magnetic order. There is no spin–orbit, zero-point or thermal term, and no vibrations were calculated. The free atom is in each method's lowest state, which needn't be the real atom's.", "search": "The learned potentials PET-MAD-S v1.6.0 and PET-OMat-S v1.0.0 (with D3) and a third one relaxed 370 random, grown and altered starts, and any that split or came within 4.3 Å of its periodic image was dropped. r²SCAN+rVV10 at 450 eV on a 1×1 k-mesh shifted off Γ began to relax 22 of their low structures, and went on with 8, of which 3 had the full settings. A potential also chose some of the relaxations' steps, but every structure here ends on DFT's own forces (at most 0.06 eV/Å, or 0.08 in the other relaxed methods).", "definitions": "A cluster is heaped if an atom sits on top of others, or stands over 1.2 Å above one and clearly further from the slab, so an upright one counts. Any other is called flat, and can be tilted, puckered or even three-dimensional. Either may be a saddle. One under which a bond of the slab has parted counts apart, as reacted. Reactions, alloying and defects weren't searched for. But for their difference, the energies are of the lower of flat and heaped, and a positive binding is a gain.", "known_errors": "This method missed our own marks against measurements. In r²SCAN+rVV10, dimers' binding on metals had a median error of 47% (0.09 eV; always guessing the measured median gives 34%), too strong in 6 of 14, with the right sign in 10 of 11 changes over 0.1 eV. Lone atoms' binding, nearly all on metals, had a median error of 26% (0.53 eV; always guessing the measured median gives 15%), too strong in 21 of 26, with the right sign in 48 of 62 changes over 0.1 eV. Whether the flat cluster of six is the lower gave the observed wetting in 50 of 59 pairs, and wrongly said 'wets' in 9 and 'does not wet' in 0, while guessing that metals alone are wetted gets 50. No nitride, silica or passivated face was among these. A search of twice the effort from another seed, on 25 random pairs of this sort, ended over 0.1 eV lower for 8 of 129 structures and as much higher for 1 (by at most 1.2 eV, or 11% of that one's binding against free atoms). It found 6 forms that the first hadn't, and missed 3. With a denser mesh (and a metal one layer thicker) or a wider sheet, the binding per atom of 12 clusters of four against free atoms moved by at most 0.09 eV (2%). Heaped less flat moved by at most 0.11 eV (10% of its mean size), but for one case whose new search missed the lowest heap, by 2.0 eV.", "doubts": ["Some of these results are doubtful; see the notes after them."], "energies_eV": {"heaped less flat, for the whole cluster (positive if flat is lower)": {"r²SCAN+rVV10": 0.73, "PBEsol": 0.47, "rev-vdW-DF2": 0.47}, "binding per atom, against lone adatoms": {"r²SCAN+rVV10": 0.78, "PBEsol": 0.61, "rev-vdW-DF2": 0.63}, "binding of the last atom, against a lone adatom": {"r²SCAN+rVV10": 1.18, "PBEsol": 1.3, "rev-vdW-DF2": 1.34}, "energy per atom over the bulk metal": {"r²SCAN+rVV10": 2.01, "PBEsol": 2.34, "rev-vdW-DF2": 2.13}, "binding per atom, against free atoms": {"r²SCAN+rVV10": 2.89, "PBEsol": 3.48, "rev-vdW-DF2": 3.04}}, "agreement_on_the_sign": {"heaped less flat, for the whole cluster (positive if flat is lower)": "all 3 methods agree", "binding per atom, against lone adatoms": "all 3 methods agree"}, "reacted_over_the_lowest_intact_in_r²SCAN+rVV10_eV": -0.6, "structures_in_r²SCAN+rVV10": {"surface_cell_ang": [[11.87, 0.0], [-4.94, 11.03]], "flat": {"shape": "planar", "raised_atoms": 0, "distances_between_neighbours_ang": [2.2, 2.26, 2.6], "each_atom's_nearest_in_the_slab_ang": ["O 1.93", "O 2.04, O 2.07", "O 1.97"], "heights_over_the_clean_slab's_highest_atom_but_H_ang": [0.5, 0.25, 0.65], "largest_move_of_a_slab_atom_but_H_ang": 2.3, "bader_charge_e": 0.4, "atoms'_Hirshfeld_moments_muB": [1.8, 1.8, 1.8], "moment_of_the_cell_muB": 5.0, "highest_filled_and_lowest_empty_level_on_the_mesh_from_the_vacuum_eV": [-3.6, -2.48], "binding_within_the_cluster_lifted_off_and_frozen_eV": 4.26, "binding_of_that_frozen_cluster_to_the_slab_eV": 4.4, "distance_to_its_periodic_image_ang": 9.7, "atoms_from_its_middle_ang": ["Co -0.84 -0.87 0.04", "Co -0.48 1.35 -0.22", "Co 1.32 -0.49 0.18"], "nearest_slab_atoms_ang": ["O -1.12 -2.01 -1.50", "O 3.02 -1.35 -0.34", "O -1.00 3.28 -0.64", "O -0.08 1.79 -2.20", "H -3.27 -0.15 -0.64", "Hf 0.25 -0.25 -2.28", "H 3.81 -1.36 0.21", "H -1.40 3.94 -0.06", "Hf -2.16 2.25 -2.42", "O 2.26 0.38 -2.44", "O 1.37 -2.08 -2.37", "O -3.85 -0.81 -1.05", "Hf 0.71 3.81 -2.09", "O -1.86 0.17 -3.05"]}, "heaped": {"shape": "planar", "raised_atoms": 1, "distances_between_neighbours_ang": [2.2, 2.22, 2.3], "each_atom's_nearest_in_the_slab_ang": ["O 1.88", "O 2.00, O 2.02", "H 2.88"], "heights_over_the_clean_slab's_highest_atom_but_H_ang": [0.53, 0.2, 2.11], "largest_move_of_a_slab_atom_but_H_ang": 2.33, "bader_charge_e": 0.25, "atoms'_Hirshfeld_moments_muB": [1.8, 1.6, 2.0], "moment_of_the_cell_muB": 5.0, "highest_filled_and_lowest_empty_level_on_the_mesh_from_the_vacuum_eV": [-3.75, -2.56], "binding_within_the_cluster_lifted_off_and_frozen_eV": 4.38, "binding_of_that_frozen_cluster_to_the_slab_eV": 3.56, "distance_to_its_periodic_image_ang": 10.2, "atoms_from_its_middle_ang": ["Co 0.11 -1.23 -0.42", "Co 0.33 1.03 -0.75", "Co -0.44 0.20 1.16"], "nearest_slab_atoms_ang": ["O 0.09 -2.29 -1.97", "O 1.08 1.42 -2.57", "O 0.12 3.00 -1.15", "H -2.15 -0.58 -1.01", "Hf -1.03 1.92 -2.91", "H -0.28 3.66 -0.58", "Hf 1.43 -0.60 -2.79", "O -2.72 -1.16 -1.56", "O -0.68 -0.17 -3.55", "Hf 1.86 3.46 -2.55", "Hf -1.63 -2.09 -3.21"]}, "reacted": {"shape": "planar", "distances_between_neighbours_ang": [2.15, 2.21, 2.45], "each_atom's_nearest_in_the_slab_ang": ["H 1.75, O 1.84", "H 1.73, O 1.88, O 2.04", "H 1.71, O 1.95"], "heights_over_the_clean_slab's_highest_atom_but_H_ang": [0.52, 0.44, 0.79], "slab_bonds_parted": {"H–O": 1}, "largest_move_of_a_slab_atom_but_H_ang": 1.11, "bader_charge_e": 1.2, "atoms'_Hirshfeld_moments_muB": [1.5, 2.0, 1.7], "moment_of_the_cell_muB": 5.0, "highest_filled_and_lowest_empty_level_on_the_mesh_from_the_vacuum_eV": [-3.85, -2.76], "distance_to_its_periodic_image_ang": 9.9, "atoms_from_its_middle_ang": ["Co -0.65 -1.01 -0.06", "Co -0.67 1.20 -0.14", "Co 1.32 -0.19 0.20"], "nearest_slab_atoms_ang": ["H -0.09 0.16 1.11", "O -1.22 -1.90 -1.57", "O -2.37 1.90 -0.54", "O 3.02 -0.82 -0.50", "O -0.15 2.06 -1.91", "H 3.73 -1.07 0.09", "Hf 0.22 -0.04 -2.39", "H -3.38 0.20 -0.78", "Hf -2.35 2.35 -2.41", "O 2.16 0.58 -2.63", "O 1.28 -1.88 -2.44", "O -1.87 0.37 -3.13", "Hf 0.02 -3.53 -2.24"]}}, "lone_adatom": {"binding_against_the_free_atom_eV": {"r²SCAN+rVV10": 2.1, "PBEsol": 2.87, "rev-vdW-DF2": 2.41}, "in_r²SCAN+rVV10": {"each_atom's_nearest_in_the_slab_ang": ["O 1.87, O 1.89"], "heights_over_the_clean_slab's_highest_atom_but_H_ang": [0.02], "largest_move_of_a_slab_atom_but_H_ang": 1.3, "bader_charge_e": 0.28, "atoms'_Hirshfeld_moments_muB": [1.3], "moment_of_the_cell_muB": 1.0, "highest_filled_and_lowest_empty_level_on_the_mesh_from_the_vacuum_eV": [-3.86, -2.06]}}, "free_atom's_unpaired_electrons": {"r²SCAN+rVV10": 3.0, "PBEsol": 3.0, "rev-vdW-DF2": 3.0, "HSE06+D3(BJ)": 3.0}, "bulk_metal_cohesive_energy_eV": {"r²SCAN+rVV10": 4.89, "PBEsol": 5.82, "rev-vdW-DF2": 5.17}, "fcc_Co_over_the_hcp_that_is_the_reference_eV": {"r²SCAN+rVV10": -0.04, "PBEsol": 0.02, "rev-vdW-DF2": 0.02}, "clean_slab_in_r²SCAN+rVV10": {"band_edges_from_the_vacuum_on_a_2x2_mesh_through_Gamma_eV": [-7.01, -2.15]}, "other_runs": "Those of the lone adatom, the clean slab and the other references are in this pair's record of two atoms, and each smaller cluster's in its own.", "notes_on_the_results": {"doubts": ["With 3 Co a reacted structure lies lower in r²SCAN+rVV10, so the intact ones that the energies use are only metastable."]}, "run_times": ["relaxations with a learned potential, and not DFT, 4 runs (129 atoms): 1 to 14 s each on one shared H100.", "search for a cluster's structures on the learned potential PET-MAD-S v1.6.0 (129 atoms): 1,076 s on 8 vCPUs (AMD EPYC).", "search for a cluster's structures on the learned potential PET-OMat-S v1.0.0 (129 atoms): 1,280 s on 8 vCPUs (AMD EPYC).", "r²SCAN+rVV10 points of a first look at a cluster, in the DFT code, 14 runs (129 atoms): 317 to 1,814 s each on 8 vCPUs (AMD EPYC, AMD EPYC 9755, Intel Xeon).", "r²SCAN+rVV10 points of a first look at a cluster (first steps chosen on PET-MAD-S v1.6.0, corrected to them), in the DFT code, 3 runs (129 atoms): 506 to 724 s each on 8 vCPUs (AMD EPYC 9755).", "r²SCAN+rVV10 points of a first look at a cluster (first steps chosen on PET-OMat-S v1.0.0, corrected to them), in the DFT code, 5 runs (129 atoms): 652 to 3,101 s each on 8 vCPUs (AMD EPYC, AMD EPYC 9755, Intel Xeon).", "r²SCAN+rVV10 points that relax a cluster, in the DFT code, 3 runs (129 atoms): 429 to 1,006 s each on 8 vCPUs (AMD EPYC).", "r²SCAN+rVV10 points that relax a cluster (first steps chosen on PET-MAD-S v1.6.0, corrected to them), in the DFT code, 2 runs (129 atoms): 610 to 2,289 s each on 8 vCPUs (AMD EPYC, AMD EPYC 9755).", "r²SCAN+rVV10 points that relax a cluster (first steps chosen on PET-OMat-S v1.0.0, corrected to them), in the DFT code, 3 runs (129 atoms): 1,156 to 1,870 s each on 8 vCPUs (AMD EPYC, AMD EPYC 9755).", "r²SCAN+rVV10 points that relax a cluster, with the search for lower states, in the DFT code, 3 runs (129 atoms): 2,311 to 13,150 s each on 16 vCPUs (AMD EPYC, Intel Xeon).", "PBEsol points that relax a cluster, with the search for lower states, in the DFT code, 2 runs (129 atoms): 2,059 to 2,240 s each on 16 vCPUs (AMD EPYC, Intel Xeon).", "rev-vdW-DF2 points that relax a cluster, with the search for lower states, in the DFT code, 2 runs (129 atoms): 1,330 to 4,034 s each on 16 vCPUs (AMD EPYC, Intel Xeon).", "r²SCAN+rVV10 single points of a cluster lifted off its slab, with the search for lower states, in the DFT code, 2 runs (3 atoms): 440 to 608 s each on 8 vCPUs (AMD EPYC 9755)."]}